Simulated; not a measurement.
{"series": "Pd clusters on bare TiN(100)", "what_changes": "the number of atoms", "about": "These values are gathered from the members' own records, and the series may have further members that aren't given here. A pair of members is compared in the methods that have both. The methods disagree on it if two put it in opposite orders, each by more than any stated margin, and it's otherwise too close to tell if one is within that margin. Signs are counted likewise. A percentage is null where the mean size is within the margin. Agreement between methods doesn't show that they're right.", "quantities": [{"quantity": "binding of the last atom, against a lone adatom, in eV", "methods_and_checks": ["Slab DFT in our DFT code, on the lowest flat and heaped clusters that a search with learned potentials and DFT found. Each semilocal method relaxed those, and any hybrid's or VASP's values are single points. A positive binding is a gain. One that breaks or much stretches a bond of the slab counts as reacted, and is used only where no other was found, or where most clusters react. A cluster is heaped if an atom sits on top of others, or stands over 1.2 Å above one and clearly further from the slab, so an upright one counts. Any other is called flat, and can be tilted, puckered or even three-dimensional. Either may be a saddle. This method missed our own marks against measurements. In r²SCAN+rVV10, dimers' binding on metals had a median error of 47% (0.09 eV; always guessing the measured median gives 34%), too strong in 6 of 14, with the right sign in 10 of 11 changes over 0.1 eV. Lone atoms' binding, nearly all on metals, had a median error of 26% (0.53 eV; always guessing the measured median gives 15%), too strong in 21 of 26, with the right sign in 48 of 62 changes over 0.1 eV. Whether the flat cluster of six is the lower gave the observed wetting in 50 of 59 pairs, and wrongly said 'wets' in 9 and 'does not wet' in 0, while guessing that metals alone are wetted gets 50. No nitride, silica or passivated face was among these. The search can miss a form's lowest cluster, and the slab, its mesh or a sheet's cell can be too small. A search of twice the effort from another seed, on 25 random pairs whose surface mostly stays intact, ended over 0.1 eV lower for 8 of 129 structures and as much higher for 1 (by at most 1.2 eV, or 11% of that one's binding against free atoms). It found 6 forms that the first hadn't, and missed 3. With a denser mesh (and a metal one layer thicker) or a wider sheet, the binding per atom of 12 clusters of four against free atoms moved by at most 0.09 eV (2%). Heaped less flat moved by at most 0.11 eV (10% of its mean size), but for one case whose new search missed the lowest heap, by 2.0 eV."], "members": [{"member": "2 atoms", "note": "Its own record lists doubts.", "r²SCAN+rVV10": 0.65, "RPBE": 0.48, "PBEsol": 0.71}, {"member": "3 atoms", "note": "Its own record lists doubts.", "r²SCAN+rVV10": 0.8, "RPBE": 0.64, "PBEsol": 0.81}, {"member": "4 atoms", "note": "Its own record lists doubts.", "r²SCAN+rVV10": 1.15, "RPBE": 1.08, "PBEsol": 1.24}, {"member": "5 atoms", "note": "Its own record lists doubts.", "r²SCAN+rVV10": 1.17, "RPBE": 0.83, "PBEsol": 1.27}, {"member": "6 atoms", "note": "Its own record lists doubts.", "r²SCAN+rVV10": 0.73, "RPBE": 0.51, "PBEsol": 0.52}], "agreement": {"margin": 0.05, "all methods": {"on_each_member's_sign": {"agree": 5, "disagree": 0}, "on_each_pair's_order": {"agree": 8, "disagree": 1, "too_close_to_tell": 1}}, "RPBE against r²SCAN+rVV10": {"on_each_member's_sign": {"agree": 5, "disagree": 0}, "on_each_pair's_order": {"agree": 8, "disagree": 0, "too_close_to_tell": 2}, "mean_difference": -0.192, "mean_absolute_difference_as_percent_of_the_mean_size": 21.3, "mean_absolute_difference_in_changes_between_members_as_percent_of_their_mean_size": 41.1}, "PBEsol against r²SCAN+rVV10": {"on_each_member's_sign": {"agree": 5, "disagree": 0}, "on_each_pair's_order": {"agree": 8, "disagree": 1, "too_close_to_tell": 1}, "mean_difference": 0.01, "mean_absolute_difference_as_percent_of_the_mean_size": 10.4, "mean_absolute_difference_in_changes_between_members_as_percent_of_their_mean_size": 47.9}}}, {"quantity": "energy per atom over the bulk metal, in eV", "methods_and_checks": ["Slab DFT in our DFT code, on the lowest flat and heaped clusters that a search with learned potentials and DFT found. Each semilocal method relaxed those, and any hybrid's or VASP's values are single points. A positive binding is a gain. One that breaks or much stretches a bond of the slab counts as reacted, and is used only where no other was found, or where most clusters react. A cluster is heaped if an atom sits on top of others, or stands over 1.2 Å above one and clearly further from the slab, so an upright one counts. Any other is called flat, and can be tilted, puckered or even three-dimensional. Either may be a saddle. This method missed our own marks against measurements. In r²SCAN+rVV10, dimers' binding on metals had a median error of 47% (0.09 eV; always guessing the measured median gives 34%), too strong in 6 of 14, with the right sign in 10 of 11 changes over 0.1 eV. Lone atoms' binding, nearly all on metals, had a median error of 26% (0.53 eV; always guessing the measured median gives 15%), too strong in 21 of 26, with the right sign in 48 of 62 changes over 0.1 eV. Whether the flat cluster of six is the lower gave the observed wetting in 50 of 59 pairs, and wrongly said 'wets' in 9 and 'does not wet' in 0, while guessing that metals alone are wetted gets 50. No nitride, silica or passivated face was among these. The search can miss a form's lowest cluster, and the slab, its mesh or a sheet's cell can be too small. A search of twice the effort from another seed, on 25 random pairs whose surface mostly stays intact, ended over 0.1 eV lower for 8 of 129 structures and as much higher for 1 (by at most 1.2 eV, or 11% of that one's binding against free atoms). It found 6 forms that the first hadn't, and missed 3. With a denser mesh (and a metal one layer thicker) or a wider sheet, the binding per atom of 12 clusters of four against free atoms moved by at most 0.09 eV (2%). Heaped less flat moved by at most 0.11 eV (10% of its mean size), but for one case whose new search missed the lowest heap, by 2.0 eV."], "members": [{"member": "2 atoms", "note": "Its own record lists doubts.", "r²SCAN+rVV10": 1.28, "RPBE": 1.0, "PBEsol": 1.27}, {"member": "3 atoms", "note": "Its own record lists doubts.", "r²SCAN+rVV10": 1.12, "RPBE": 0.87, "PBEsol": 1.12}, {"member": "4 atoms", "note": "Its own record lists doubts.", "r²SCAN+rVV10": 0.96, "RPBE": 0.69, "PBEsol": 0.93}, {"member": "5 atoms", "note": "Its own record lists doubts.", "r²SCAN+rVV10": 0.85, "RPBE": 0.64, "PBEsol": 0.82}, {"member": "6 atoms", "note": "Its own record lists doubts.", "r²SCAN+rVV10": 0.86, "RPBE": 0.65, "PBEsol": 0.87}], "agreement": {"margin": 0.04, "all methods": {"on_each_member's_sign": {"agree": 5, "disagree": 0}, "on_each_pair's_order": {"agree": 8, "disagree": 0, "too_close_to_tell": 2}}, "RPBE against r²SCAN+rVV10": {"on_each_member's_sign": {"agree": 5, "disagree": 0}, "on_each_pair's_order": {"agree": 8, "disagree": 0, "too_close_to_tell": 2}, "mean_difference": -0.244, "mean_absolute_difference_as_percent_of_the_mean_size": 24.1, "mean_absolute_difference_in_changes_between_members_as_percent_of_their_mean_size": 17.9}, "PBEsol against r²SCAN+rVV10": {"on_each_member's_sign": {"agree": 5, "disagree": 0}, "on_each_pair's_order": {"agree": 9, "disagree": 0, "too_close_to_tell": 1}, "mean_difference": -0.012, "mean_absolute_difference_as_percent_of_the_mean_size": 1.6, "mean_absolute_difference_in_changes_between_members_as_percent_of_their_mean_size": 9.8}}}, {"quantity": "heaped less flat, for the whole cluster (positive if flat is lower), in eV", "methods_and_checks": ["Slab DFT in our DFT code, on the lowest flat and heaped clusters that a search with learned potentials and DFT found. Each semilocal method relaxed those, and any hybrid's or VASP's values are single points. A positive binding is a gain. One that breaks or much stretches a bond of the slab counts as reacted, and is used only where no other was found, or where most clusters react. A cluster is heaped if an atom sits on top of others, or stands over 1.2 Å above one and clearly further from the slab, so an upright one counts. Any other is called flat, and can be tilted, puckered or even three-dimensional. Either may be a saddle. This method missed our own marks against measurements. In r²SCAN+rVV10, dimers' binding on metals had a median error of 47% (0.09 eV; always guessing the measured median gives 34%), too strong in 6 of 14, with the right sign in 10 of 11 changes over 0.1 eV. Lone atoms' binding, nearly all on metals, had a median error of 26% (0.53 eV; always guessing the measured median gives 15%), too strong in 21 of 26, with the right sign in 48 of 62 changes over 0.1 eV. Whether the flat cluster of six is the lower gave the observed wetting in 50 of 59 pairs, and wrongly said 'wets' in 9 and 'does not wet' in 0, while guessing that metals alone are wetted gets 50. No nitride, silica or passivated face was among these. The search can miss a form's lowest cluster, and the slab, its mesh or a sheet's cell can be too small. A search of twice the effort from another seed, on 25 random pairs whose surface mostly stays intact, ended over 0.1 eV lower for 8 of 129 structures and as much higher for 1 (by at most 1.2 eV, or 11% of that one's binding against free atoms). It found 6 forms that the first hadn't, and missed 3. With a denser mesh (and a metal one layer thicker) or a wider sheet, the binding per atom of 12 clusters of four against free atoms moved by at most 0.09 eV (2%). Heaped less flat moved by at most 0.11 eV (10% of its mean size), but for one case whose new search missed the lowest heap, by 2.0 eV."], "members": [{"member": "3 atoms", "note": "Its own record lists doubts.", "r²SCAN+rVV10": 0.3, "RPBE": -0.04, "PBEsol": 0.23}, {"member": "4 atoms", "note": "Its own record lists doubts.", "r²SCAN+rVV10": -0.26, "RPBE": -0.38, "PBEsol": -0.47}, {"member": "5 atoms", "note": "Its own record lists doubts.", "r²SCAN+rVV10": -0.43, "RPBE": -0.46, "PBEsol": -0.71}, {"member": "6 atoms", "note": "Its own record lists doubts.", "r²SCAN+rVV10": -0.22, "RPBE": -0.27, "PBEsol": -0.27}], "agreement": {"margin": 0.05, "all methods": {"on_each_member's_sign": {"agree": 3, "disagree": 0, "too_close_to_tell": 1}, "on_each_pair's_order": {"agree": 5, "disagree": 0, "too_close_to_tell": 1}}, "RPBE against r²SCAN+rVV10": {"on_each_member's_sign": {"agree": 3, "disagree": 0, "too_close_to_tell": 1}, "on_each_pair's_order": {"agree": 5, "disagree": 0, "too_close_to_tell": 1}, "mean_difference": -0.135, "mean_absolute_difference_as_percent_of_the_mean_size": 44.6, "mean_absolute_difference_in_changes_between_members_as_percent_of_their_mean_size": 44.8}, "PBEsol against r²SCAN+rVV10": {"on_each_member's_sign": {"agree": 4, "disagree": 0}, "on_each_pair's_order": {"agree": 5, "disagree": 0, "too_close_to_tell": 1}, "mean_difference": -0.152, "mean_absolute_difference_as_percent_of_the_mean_size": 50.4, "mean_absolute_difference_in_changes_between_members_as_percent_of_their_mean_size": 37.2}}}]}